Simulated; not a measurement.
{"formula": "Lu11Y5O24", "space_group": "C2", "property": "dielectric response", "method": {"name": "r²SCAN perturbation theory, at 0 K", "program": "dft", "known_error": "In our tests against measurements, in r²SCAN, electronic permittivities of main-group and closed-shell compounds were typically 4% too high (65 crystals), and static ones under 20 were 4% off (85, mostly measured at room temperature)."}, "notes": ["The indices and the reflectance, at normal incidence, hold well below the gap and above the vibrations, and the polarisability is by Clausius and Mossotti's relation. A single permittivity is a mean over directions, and the single index and the reflectance follow from the mean electronic permittivity. The principal indices are listed lowest first, and the birefringence is their spread.", "Tensors have x along a and y in the plane of a and b, and a Born tensor is that of the atom at its site's listed position, with a row for each direction of the field. An element's sites are numbered in the structure's order.", "The listed frequencies are harmonic, at Γ and transverse, with each degenerate set given once. Stability away from Γ wasn't calculated.", "The static permittivity is for a cell that keeps its shape, so it leaves out any part from a piezoelectric strain.", "The remaining notes are on the crystal's structure and ground state.", "The gap in r²SCAN is typically 20 to 30% too narrow, by our tests."], "structure": {"cell": {"a": 14.745, "b": 10.435, "c": 10.433, "beta": 134.96}, "sites": [["Lu", "2a", 0, 0, 0], ["Lu", "2a", 0, 0.5003, 0], ["Lu", "2b", 0, 0.4363, 0.5], ["Lu", "4c", 0.0318, 0.219, 0.7824], ["Lu", "4c", 0.0324, 0.7177, 0.2821], ["Lu", "4c", 0.2493, 0.4687, 0.0307], ["Lu", "4c", 0.2495, 0.4681, 0.5318], ["Y", "2b", 0, 0.9371, 0.5], ["Y", "4c", 0.2494, 0.2176, 0.2493], ["Y", "4c", 0.2491, 0.7194, 0.2482], ["O", "4c", 0.1065, 0.3486, 0.0071], ["O", "4c", 0.1066, 0.5877, 0.5071], ["O", "4c", 0.1064, 0.8488, 0.2059], ["O", "4c", 0.1088, 0.0901, 0.7104], ["O", "4c", 0.1187, 0.6183, 0.9756], ["O", "4c", 0.1195, 0.1182, 0.2631], ["O", "4c", 0.1196, 0.3175, 0.4768], ["O", "4c", 0.1208, 0.8172, 0.766], ["O", "4c", 0.1502, 0.0747, 0.0201], ["O", "4c", 0.15, 0.3626, 0.7804], ["O", "4c", 0.151, 0.5749, 0.2811], ["O", "4c", 0.1527, 0.8593, 0.5208]], "relaxed_in": "r²SCAN", "starting_structure": "a guess, made by putting other elements into another crystal's structure, and relaxing or resizing it with learned potentials"}, "values": {"static_permittivity": 12.8, "electronic_permittivity": 3.83, "ionic_permittivity": 8.95, "refractive_index": 1.96, "principal_refractive_indices": [1.956, 1.957, 1.957], "birefringence": 0.001, "reflectance_below_the_gap": 0.105, "electronic_polarisability_Å3_per_formula_unit": 65.8, "static_permittivity_tensor": [[12.8, 0, 0], [0, 12.8, 0], [0, 0, 12.7]], "electronic_permittivity_tensor": [[3.83, 0, 0], [0, 3.83, 0], [0, 0, 3.83]], "born_charges_e": [{"site": "Lu1", "mean": 3.54, "tensor": [[3.26, 0, 0.14], [0, 3.35, 0], [0.1, 0, 4.01]]}, {"site": "Lu2", "mean": 3.55, "tensor": [[4.02, 0, 0.08], [0, 3.36, 0], [0.13, 0, 3.26]]}, {"site": "Lu3", "mean": 3.55, "tensor": [[4.02, 0, 0.09], [0, 3.34, 0], [0.13, 0, 3.28]]}, {"site": "Lu4", "mean": 3.54, "tensor": [[3.56, 0.29, -0.2], [0.25, 3.52, -0.26], [-0.19, -0.29, 3.55]]}, {"site": "Lu5", "mean": 3.55, "tensor": [[3.54, -0.27, -0.18], [-0.23, 3.53, 0.24], [-0.18, 0.27, 3.56]]}, {"site": "Lu6", "mean": 3.55, "tensor": [[3.46, 0.25, 0.09], [0.28, 3.76, 0.3], [0.08, 0.26, 3.42]]}, {"site": "Lu7", "mean": 3.54, "tensor": [[3.42, -0.26, 0.08], [-0.29, 3.77, -0.28], [0.08, -0.24, 3.44]]}, {"site": "Y1", "mean": 3.67, "tensor": [[3.39, 0, 0.12], [0, 3.51, 0], [0.08, 0, 4.12]]}, {"site": "Y2", "mean": 3.81, "tensor": [[3.37, 0.6, -0.04], [0.59, 3.81, -0.01], [-0.01, 0.01, 4.26]]}, {"site": "Y3", "mean": 3.82, "tensor": [[4.26, 0.02, 0.01], [-0.02, 3.81, 0.63], [-0.02, 0.62, 3.38]]}, {"site": "O1", "mean": -2.41, "tensor": [[-2.35, 0.36, 0.07], [0.24, -2.65, -0.05], [0.03, 0.01, -2.23]]}, {"site": "O2", "mean": -2.41, "tensor": [[-2.35, -0.37, 0.06], [-0.23, -2.65, 0.05], [0.03, -0.01, -2.23]]}, {"site": "O3", "mean": -2.41, "tensor": [[-2.23, 0.01, 0.02], [-0.05, -2.66, 0.24], [0.06, 0.37, -2.35]]}, {"site": "O4", "mean": -2.43, "tensor": [[-2.28, 0, 0.03], [0.05, -2.67, -0.23], [0.06, -0.34, -2.35]]}, {"site": "O5", "mean": -2.41, "tensor": [[-2.26, 0.08, -0.14], [0.14, -2.33, 0.21], [-0.27, 0.19, -2.64]]}, {"site": "O6", "mean": -2.41, "tensor": [[-2.64, 0.21, -0.27], [0.22, -2.33, 0.15], [-0.14, 0.09, -2.25]]}, {"site": "O7", "mean": -2.41, "tensor": [[-2.25, -0.08, -0.14], [-0.14, -2.32, -0.21], [-0.27, -0.2, -2.65]]}, {"site": "O8", "mean": -2.41, "tensor": [[-2.66, -0.2, -0.27], [-0.21, -2.34, -0.18], [-0.14, -0.11, -2.24]]}, {"site": "O9", "mean": -2.41, "tensor": [[-2.72, 0.13, 0.19], [0.24, -2.25, -0.13], [0.13, -0.07, -2.26]]}, {"site": "O10", "mean": -2.41, "tensor": [[-2.26, 0.06, 0.13], [0.13, -2.24, -0.24], [0.19, -0.13, -2.73]]}, {"site": "O11", "mean": -2.41, "tensor": [[-2.26, -0.06, 0.14], [-0.13, -2.25, 0.25], [0.19, 0.13, -2.71]]}, {"site": "O12", "mean": -2.43, "tensor": [[-2.7, -0.16, 0.19], [-0.26, -2.29, 0.14], [0.15, 0.07, -2.3]]}], "infrared_active_frequencies_cm-1": [96, 97, 97, 98, 99, 99, 100, 102, 102, 104, 105, 108, 117, 125, 126, 129, 133, 133, 134, 135, 136, 140, 141, 145, 145, 148, 153, 165, 166, 167, 171, 173, 174, 183, 187, 200, 202, 218, 219, 222, 225, 227, 248, 253, 256, 281, 282, 287, 310, 311, 312, 316, 317, 318, 322, 324, 325, 325, 332, 333, 334, 335, 337, 356, 357, 357, 358, 358, 359, 363, 366, 369, 375, 377, 377, 387, 387, 391, 392, 394, 405, 408, 410, 411, 412, 421, 421, 423, 439, 445, 446, 446, 454, 474, 475, 477, 485, 485, 486, 503, 506, 506, 523, 537, 538, 541, 569, 570, 571, 579, 588, 588, 600, 601, 604, 606, 607], "permittivity_that_each_adds": [0.0, 0.0, 0.0, 0.01, 0.02, 0.01, 0.01, 0.0, 0.0, 0.0, 0.0, 0.0, 0.0, 0.01, 0.0, 0.0, 0.01, 0.0, 0.0, 0.0, 0.01, 0.01, 0.01, 0.0, 0.01, 0.0, 0.0, 0.01, 0.01, 0.0, 0.0, 0.0, 0.0, 0.0, 0.0, 0.0, 0.01, 0.05, 0.03, 0.0, 0.07, 0.0, 0.11, 0.04, 0.08, 1.66, 1.61, 1.48, 0.0, 0.02, 0.0, 0.0, 0.01, 0.01, 0.03, 0.0, 0.0, 0.01, 0.0, 0.4, 0.36, 0.0, 0.38, 0.01, 0.01, 0.0, 0.0, 0.03, 0.01, 0.0, 0.01, 0.0, 0.72, 0.72, 0.69, 0.0, 0.01, 0.0, 0.0, 0.0, 0.0, 0.0, 0.0, 0.0, 0.0, 0.01, 0.02, 0.01, 0.0, 0.0, 0.0, 0.0, 0.0, 0.01, 0.01, 0.01, 0.0, 0.0, 0.0, 0.0, 0.0, 0.0, 0.0, 0.0, 0.0, 0.0, 0.04, 0.04, 0.04, 0.0, 0.0, 0.0, 0.0, 0.0, 0.0, 0.0, 0.0], "other_optical_frequencies_cm-1": [], "highest_polar_longitudinal_frequency_cm-1": 621}, "ground_state": {"method": "r²SCAN", "program": "dft", "energy_above_hull_meV_per_atom": 2, "magnetic_order": "none"}, "notes_on_the_results": {"notes": ["Of the 8.95 that the ions add to the mean permittivity, 1.66 comes from the vibration at 281 cm⁻¹ (kinetic energy 84% O), 1.61 from that at 282 cm⁻¹ (83% O and 10% Y) and 1.48 from that at 287 cm⁻¹ (79% O and 16% Y). The lowest vibration that adds 0.1 or more is at 248 cm⁻¹ (46% Y, 43% Lu and 11% O), and adds 0.11. The polar vibrations' mean frequency, weighted by what each adds and taken over inverse squares, is 303 cm⁻¹. That leaves out those under 140 cm⁻¹, which together add only 0.09.", "The lowest optical vibration's kinetic energy is 48% Lu and 46% Y, and the highest one's 98% O."]}, "run_times": {"this_property": ["r²SCAN DFPT Γ-point phonons, permittivity and Born charges with their ground state (40 atoms, 24 k-points, further k-points of its own for the field's response): 5.9 min on 16 vCPUs (AMD EPYC)."]}}